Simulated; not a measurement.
{"reaction": "GaF3 + HCOOH → Ga(HCOO)F2 + HF", "what": "Protolysis in the gas: the HCOO of HCOOH takes the place of F on Ga, and that leaves with its H.", "abbreviations": {"HCOO": "formate"}, "about": "One reaction of two uncharged molecules in the gas. The first is a precursor for atomic layer or chemical vapour deposition, a fragment of one or the product of its earlier exchanges, and the other a co-reactant, etchant, by-product or radical that it may meet. Such reactions run where doses overlap, and are only analogues of those on a surface. The reaction was listed by rule, so the same pair may react faster in another way, and its molecules may never have been made. Each is taken as a monomer, though some, such as BH3 and many of Al's, dimerise. Formulas show which atoms are joined, and no multiple bonds.", "method": {"program": "PySCF 2.15.1, in Gaussian basis sets with density fitting. Elements beyond Kr have scalar-relativistic core potentials, and lighter ones no relativity.", "search": "The learned potential OrbMol-v2 searched each molecule's shapes, conformers and spins. It sought the path from random guesses with the bonds half made, and by drawing the free molecules together, and followed each saddle down on both sides. Isomers of one complex are taken to interconvert freely.", "structures": "The lowest few forms of each molecule and the lowest path's saddles were relaxed in ωB97X-D3(BJ), in def2-TZVP with def2-SVP on C and H. So were that path's intermediates, and the reactants' complex and the deepest one where the potential binds them by over 34 kJ/mol, in one whole spin. That functional also gave the harmonic vibrations (by finite differences), the dipoles, the Mayer bond orders and the Hirshfeld charges, whose free atoms are spherical, spin-restricted Hartree–Fock ones.", "energies": "Single points on those structures in def2-TZVPD, with no counterpoise correction. ωB97M-V is the main method, and each molecule has the spin that is lowest in it. Open shells are unrestricted, and so is a singlet saddle, pair's complex or molecule with a partly filled d shell, where ωB97X-D3(BJ) finds that lower. Those states were tested for stability only in that functional, from which the others start. The d⁰ molecules of Cr, Ru and Os were tested too, unless a doubt says otherwise, but are taken as open shells only where all four functionals prefer that by 8 kJ/mol or more, since exact exchange favours it. Other singlet molecules are restricted and untested. r²SCAN has no exact exchange, and usually puts barriers too low. Spin–orbit coupling is left out, but for the levels of free O, OH and halogen atoms, which are from separate first-order PBE0 runs in our DFT code.", "CCSD(T)": "On restricted Hartree–Fock orbitals with a frozen core, in def2-TZVPP, plus MP2's change on going to def2-QZVPP. It isn't extrapolated to a complete basis. Transition metals' outer s and p shells, and the d shells of Ga to Br and In to I, are correlated in these valence bases with no counterpoise correction, which overbinds their saddles and complexes (by up to 26 kJ/mol, or 39%, in a few tests in MP2).", "thermal_terms": "Ideal gases at 1 bar, of rigid rotors with unscaled harmonic vibrations, each in one conformer. The entropy of modes under about 100 cm⁻¹ is damped by Grimme's formula. All the methods share these terms.", "rates": "Transition-state theory from the free reactants over each saddle, with Eckart's tunnelling. That is in series with their meeting, as hard spheres 5 Å across, and with the products' parting, by detailed balance with such a meeting (or for a single product, with its falling apart at kT/h). They're forward rates, in the limit of high pressure, with any complex in a steady state. An error of 10 kJ/mol changes one eightfold at 300 °C. The shared entropies' error can be tenfold too, and isn't in the spread."}, "known_errors": ["Against measurements on small molecules, ωB97M-V missed three of our five marks. Its reaction enthalpies are off by 7 kJ/mol on average (8%) in 27 cases with no transition metal, which passed, and by 20 (24%) in 14 with one, which missed. Its 16 rates of abstraction are off threefold on average, which passed. Its 12 other rates are off twentyfold, and their changes between like cases by 106%, which missed. The worst are its only two of transition metals: Ti(NMe2)4 with NH3 is ten million times too slow, for no known reason, and Fe(CO)4 with H2, which changes spin, 20,000 times too fast. Its 20 activation energies are off by 7 kJ/mol (42%), which missed. In that order CCSD(T), which lacks that Ti case, is off by 6%, 16%, elevenfold, eightfold and 21%. Four more cases have no calculated rate. Nearly all the rates are of silanes and germanes, and none is of Mo, W, Ru, Rh or Ir, nor of an exchange between centres, a silylation, an addition to an oxo or a transfer of O.", "In 47 random cases with a rate, most of them small, a separate search from other random starts gave one over ten times higher in 1 (2%), by 300,000 times, and over ten times lower in 2.", "DFT refines only the potential's lowest saddle for a stage, unless that fails. "], "molecules": {"GaF3": {"spin": "singlet", "reacting_bonds": ["Ga–F 1.73 Å, order 1.06"], "charges_e": ["Ga +0.83"], "dipole_D": 0.02, "symmetry_number": 6}, "HCOOH": {"spin": "singlet", "reacting_bonds": ["H–O 0.97 Å, order 0.95"], "dipole_D": 1.52, "symmetry_number": 1}, "Ga(HCOO)F2": {"spin": "singlet", "reacting_bonds": ["Ga–O 1.98 Å, order 0.59; summed over that group's 2 donor atoms, 1.19"], "charges_e": ["Ga +0.72"], "dipole_D": 3.45, "symmetry_number": 2}, "HF": {"spin": "singlet", "reacting_bonds": ["H–F 0.93 Å, order 0.97"], "dipole_D": 1.9, "symmetry_number": 1}}, "reaction_enthalpy_at_298_K_kJ_mol": {"ωB97M-V": -49.1, "PW6B95-D3(BJ)": -48.7, "PBE0-D3(BJ)": -48.1, "r²SCAN-D4": -49.7, "CCSD(T)": -56.2, "range": "8.1 kJ/mol, 16% of their mean size", "signs": "agree"}, "of_which_zero_point_kJ_mol": -5.5, "reaction_entropy_at_298_K_J_mol_K": -26.7, "ωB97M-V_reaction_free_energy_at_1_bar_kJ_mol": {"100 °C": -39.1, "200 °C": -36.5, "300 °C": -34.2, "400 °C": -31.9}, "paths": [{"whole_spin": "singlet", "tries": 192, "path": "The lowest found. A lower one may exist.", "stages": [{"saddle_between": "the reactants' complex and the products' complex, by descents in DFT", "imaginary_mode_cm-1": "184i", "enthalpy_over_the_free_reactants_at_298_K_kJ_mol": {"ωB97M-V": -65.0, "PW6B95-D3(BJ)": -60.5, "PBE0-D3(BJ)": -61.2, "r²SCAN-D4": -70.5, "CCSD(T)": -67.1, "range": "10.0 kJ/mol, 15% of their mean size", "signs": "agree"}, "of_which_zero_point_kJ_mol": 1.0, "entropy_at_298_K_J_mol_K": -159.2, "parting": ["Ga–F 2.15 Å, order 0.31", "H–O 1.74 Å, order 0.05"], "forming": ["Ga–O 1.92 Å, order 0.68; summed over that group's 2 donor atoms, 0.94", "H–F 0.95 Å, order 0.88"], "charge_on_the_first_reactants_atoms_e": -0.04, "structure_Å": "Ga 0.00 0.00 0.00; F -1.64 0.12 0.57; F 0.81 1.13 -1.05; F 0.81 0.90 1.77; O 0.31 -1.78 -0.65; C 1.06 -2.21 0.29; H 1.44 -3.25 0.23; O 1.36 -1.47 1.25; H 1.26 0.09 2.01"}], "lowest_complexes_found": [{"what": "the reactants' complex", "enthalpy_over_the_free_reactants_at_298_K_kJ_mol": {"ωB97M-V": -144.7, "PW6B95-D3(BJ)": -139.1, "PBE0-D3(BJ)": -144.7, "r²SCAN-D4": -152.1, "range": "13.0 kJ/mol, 9% of their mean size", "signs": "agree"}, "entropy_at_298_K_J_mol_K": -161.0, "parting": ["Ga–F 1.82 Å, order 0.76", "H–O 1.02 Å, order 0.83"], "forming": ["Ga–O 1.97 Å, order 0.54", "H–F 1.50 Å, order 0.17"], "charge_on_the_first_reactants_atoms_e": -0.21}]}], "rates": {"°C": [100, 200, 300, 400], "log10_rate_constant_cm3_per_molecule_and_s": {"ωB97M-V": [-9.4, -9.4, -9.4, -9.6], "PW6B95-D3(BJ)": [-9.4, -9.4, -9.5, -9.8], "PBE0-D3(BJ)": [-9.4, -9.4, -9.5, -9.8], "r²SCAN-D4": [-9.4, -9.4, -9.3, -9.4], "CCSD(T)": [-9.4, -9.4, -9.4, -9.5], "range": [0.0, 0.0, 0.2, 0.4]}, "ωB97M-V_log10_chance_per_collision": [0.0, 0.0, -0.1, -0.3], "ωB97M-V_limited_at_300_°C_by": "the reactants' meeting, so this is only a ceiling, and the need to line up can make the real rate far lower", "ωB97M-V_tunnelling_factor_at_the_highest_saddle": [1.0, 1.0, 1.0, 1.0]}, "doubts": ["Some of these results are doubtful; see the notes after them."], "notes_on_the_results": {"doubts": ["Its highest saddle lies below the free reactants in electronic energy, where transition-state theory overstates the rate. No barrier was sought on the way into the complex before it."]}, "run_times": ["search over shapes, conformers and spins, with the learned potential OrbMol-v2, 4 runs (2 to 7 atoms): 12 to 29 s each on 4 vCPUs (AMD EPYC, Intel Xeon).", "ωB97X-D3(BJ) relaxations and vibrations, and single points in four functionals, in PySCF, 3 runs (2 to 5 atoms): 10 to 86 s each on 4 vCPUs (AMD EPYC, Intel Xeon).", "ωB97X-D3(BJ) relaxations and vibrations, and single points in four functionals, in PySCF (7 atoms): 162 s on 8 vCPUs (AMD EPYC).", "search for a reaction's path, with the learned potential OrbMol-v2, 2 runs (9 atoms): 183 to 312 s each on 16 vCPUs (AMD EPYC).", "ωB97X-D3(BJ) saddle search and vibrations, and single points in four functionals, in PySCF (9 atoms): 1,000 s on 8 vCPUs (AMD EPYC).", "ωB97X-D3(BJ) relaxation of a complex, its vibrations, and single points in four functionals, in PySCF (9 atoms): 414 s on 8 vCPUs (AMD EPYC).", "CCSD(T) in a triple-zeta basis, and MP2 in that and a quadruple-zeta one, in PySCF (9 atoms): 818 s on 16 vCPUs (AMD EPYC).", "CCSD(T) in a triple-zeta basis, and MP2 in that and a quadruple-zeta one, in PySCF, 3 runs (2 to 5 atoms): 4 to 91 s each on 4 vCPUs (AMD EPYC, Intel Xeon).", "CCSD(T) in a triple-zeta basis, and MP2 in that and a quadruple-zeta one, in PySCF (7 atoms): 316 s on 8 vCPUs (AMD EPYC)."]}